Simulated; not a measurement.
{"material": "Fm-3m Cs₂TeCl₆(111) on R-3m CdCl₂(0001)", "family": "junctions of semiconductors and insulators", "design": {"substrate": "CdCl2", "film": "Cs2TeCl6", "fit": 1}, "method": "One abrupt interface between two stoichiometric slabs in vacuum, at 0 K, with the film strained to the substrate. Indices are on the axes of each space group's standard setting. Each crystal was relaxed beforehand in r²SCAN+rVV10 in VASP. The learned potential PET-MAD ranked its faces and endings, and with D3 chose the arrangement, and but for magnetic metals and some other magnets set the film's thinning and inner displacements and each slab's far face, which DFT holds as they are. r²SCAN+rVV10 in our DFT code (PAW, 480 eV, dipole correction) relaxed up to 6 Å on each side of the interface, and the same atoms of each slab alone, for up to three pairs of endings. The values are those of the pair with the highest work of separation less the cost of its two cuts, which is the potential's less what the bare slabs gain in DFT. Band edges are those of the unstrained bulk crystals in HSE06, plus any spin–orbit shift from r²SCAN in VASP, lined up by the atoms' potentials in each slab's middle, and followed to the interface along any field there.", "check_against_measurements": {"summary": "The valence offsets were compared with published measurements on 103 pairs, whatever face was measured, and the conduction offsets on 40, many of them derived from measured gaps. They were 0.91 and 0.93 eV off (root mean square). Half of the valence offsets were within 0.38 eV, but 19 missed by over 1 eV, and the worst by 3.9 eV. Sorted afterwards, those with a face that is said to be made neutral by a partly filled plane, or with a warning of a field, did no better than predicting no change, and those with a gap of over 6 eV were about 1.2 eV off. The work and the dipole are unchecked. About a fifth of the library was added after this comparison: most of its magnets, ordered alloys and semimetals, every crystal of over 24 atoms, and those with Pr, Nd or a noble gas.", "properties": {"valence offset": {"bar": "missed, with a mean error in a change of 0.92 eV, against a bar of 0.35 and 1.76 for predicting no change", "least_change_taken_as_resolved": "0.95 eV"}, "conduction offset": {"bar": "missed, with a mean error in a change of 0.70 eV, against a bar of 0.35 and 1.42 for predicting no change", "least_change_taken_as_resolved": "0.95 eV"}}}, "known_limit": "Our DFT code often warns that a k-mesh, which is shifted off Γ, lacks the crystal's symmetry. For 107 bulk crystals with that warning, the HSE06 gaps were within 0.1 eV of VASP's. Its effect on the slabs is untested.", "warnings": ["Nothing tests how far the two crystals would react in time, or whether this interface could be grown. Other faces, endings or oxygen contents can give very different values."], "substrate": {"formula": "CdCl2", "space_group": "R-3m", "lattice_lengths_A": [3.84, 3.84, 17.376], "face": "(0001)", "cells_in_the_ending": 1, "outer_planes_before_relaxing": "Cl, Cd at 1.4 Å, Cl at 2.9 Å", "on_the_relaxed_bare_face": "each element's outermost atom lies at a depth of 0.0 Å for Cl and 1.4 Å for Cd", "hse06_gap_eV": 4.86, "r2scan_rvv10_gap_without_spin_orbit_coupling_eV": 4.06, "spin_orbit_coupling_included": true, "bare_ionisation_energy_eV": 8.77, "bare_electron_affinity_eV": 3.91}, "film": {"formula": "Cs2TeCl6", "space_group": "Fm-3m", "lattice_lengths_A": [10.383, 10.383, 10.383], "face": "(111)", "cells_in_the_ending": 1, "outer_planes_before_relaxing": "CsCl₃, Te at 1.5 Å, CsCl₃ at 3.0 Å", "on_the_relaxed_bare_face": "each element's outermost atom lies at a depth of 0.0 Å for Cl, 0.2 Å for Cs and 1.4 Å for Te", "note": "The lattice lengths are the unstrained crystal's, and the bare levels the strained film's.", "hse06_gap_eV": 3.19, "r2scan_rvv10_gap_without_spin_orbit_coupling_eV": 2.78, "spin_orbit_coupling_included": true, "bare_ionisation_energy_eV": 6.55, "bare_electron_affinity_eV": 3.36}, "fit": "1 cell of Cs₂TeCl₆(111) on 4 of CdCl₂(0001), with [01-1] along [1-210], in 51.1 Å² and 84 atoms; the film is strained by +4.6% and +4.6% in the plane and −2.8% along its normal", "values": {"valence_offset_eV": 2.18, "conduction_offset_eV": 0.51, "work_of_separation_J_per_m2": 0.21, "shortest_distance_across_A": 3.66, "interface_dipole_eV": -0.04, "alignment": "staggered (type II), with the lower conduction edge in CdCl₂ and the higher valence edge in Cs₂TeCl₆"}, "standard_errors": {}, "definitions": {"valence_offset_eV": "The film's valence edge less the substrate's.", "conduction_offset_eV": "The film's conduction edge less the substrate's.", "work_of_separation_J_per_m2": "The energy to part the interface into two relaxed slabs, with the film still strained.", "shortest_distance_across_A": "The shortest distance between an atom of the substrate and one of the film.", "interface_dipole_eV": "How far joining raises the film's levels against the substrate's, from where a common vacuum level puts them."}, "search": ["the learned potential PET-MAD, with D3's dispersion, relaxed 32 placings, and has a work of separation of 0.21 J/m² for this one", "CdCl₂ ends, before relaxing and in one cell of its face, in Cl, Cd at 1.4 Å, Cl at 2.9 Å", "Cs₂TeCl₆ ends, before relaxing and in one cell of its face, in CsCl₃, Te at 1.5 Å, CsCl₃ at 3.0 Å"], "other_endings": [], "bonding": "shortest distance across 3.66 Å (Cl–Cl, the film's atom first); contacts within 1.17 times their covalent radii and 0.7 Å of both atoms' shortest: Cs–Cl 5.9 per nm² at 3.82–3.83 Å", "structure": {"cell_A": [[7.68, 0.0, 0.0], [-3.84, 6.651, 0.0], [0.0, 0.0, 57.6]], "symbols": "Cl Cd Cl Cl Cd Cl Cl Cd Cl Cl Cd Cl Cl Cd Cl Cl Cd Cl Cl Cd Cl Cl Cd Cl Cl Cd Cl Cl Cd Cl Cl Cd Cl Cl Cd Cl Cl Cd Cl Cl Cd Cl Cl Cd Cl Cl Cd Cl Cs Cl Cl Cl Te Cl Cl Cl Cs Cs Cl Cl Cl Te Cl Cl Cl Cs Cs Cl Cl Cl Te Cl Cl Cl Cs Cs Cl Cl Cl Te Cl Cl Cl Cs", "substrate_atoms": 48, "positions_from_the_learned_potential_A": [[1.92, 1.11, 6.91], [1.92, 3.32, 8.36], [-0.0, 2.22, 9.79], [1.92, 3.33, 12.75], [-0.0, 2.22, 14.19], [1.92, 1.11, 15.63], [-0.0, 2.22, 18.55], [1.92, 1.11, 19.99], [1.92, 3.33, 21.42], [1.9, 1.11, 24.36], [-0.0, 0.0, 25.83], [0.0, 2.21, 27.24], [-0.0, 4.43, 6.91], [-0.0, 6.65, 8.36], [-1.92, 5.54, 9.79], [-0.0, 6.65, 12.75], [-1.92, 5.54, 14.19], [-0.0, 4.43, 15.63], [-1.92, 5.54, 18.55], [-0.0, 4.43, 19.99], [-0.0, 6.65, 21.42], [0.0, 4.41, 24.36], [-1.91, 3.32, 25.83], [-1.89, 5.56, 27.25], [5.76, 1.11, 6.91], [5.76, 3.32, 8.36], [3.84, 2.22, 9.79], [5.76, 3.33, 12.75], [3.84, 2.22, 14.19], [5.76, 1.11, 15.63], [3.84, 2.22, 18.55], [5.76, 1.11, 19.99], [5.76, 3.33, 21.42], [5.78, 1.11, 24.36], [0.0, 6.65, 25.7], [3.84, 2.18, 27.25], [3.84, 4.43, 6.91], [3.84, 6.65, 8.36], [1.92, 5.54, 9.79], [3.84, 6.65, 12.75], [1.92, 5.54, 14.19], [3.84, 4.43, 15.63], [1.92, 5.54, 18.55], [3.84, 4.43, 19.99], [3.84, 6.65, 21.42], [3.84, 4.43, 24.42], [1.91, 3.32, 25.83], [1.89, 5.56, 27.25], [3.88, 4.44, 50.47], [0.07, 4.36, 50.68], [5.84, 1.2, 50.68], [1.85, 1.11, 50.69], [0.03, 2.22, 49.28], [-0.02, 0.13, 47.78], [1.87, 3.23, 47.78], [-1.76, 3.3, 47.78], [3.87, 0.01, 47.79], [0.03, 2.22, 44.77], [3.93, 2.12, 44.79], [-1.84, 5.65, 44.79], [1.84, 5.54, 44.79], [3.87, 0.0, 43.36], [-0.03, 4.53, 41.92], [5.74, 1.01, 41.92], [2.06, 1.12, 41.93], [3.87, 4.44, 41.95], [3.87, 0.0, 38.94], [-3.75, 6.56, 38.97], [2.0, 3.43, 38.96], [5.68, 3.32, 38.96], [3.87, 4.44, 37.53], [3.81, 2.31, 36.09], [-1.94, 5.45, 36.09], [2.06, 5.56, 36.1], [0.03, 2.22, 36.12], [3.84, 4.42, 33.07], [0.02, 4.31, 33.13], [5.87, 1.18, 33.14], [1.82, 1.16, 33.13], [0.01, 2.21, 31.63], [-0.01, 0.07, 30.25], [1.86, 3.28, 30.25], [-1.85, 3.29, 30.26], [0.02, 6.64, 30.36]], "relaxed_positions_A": [[1.92, 1.11, 6.91], [1.92, 3.32, 8.36], [-0.0, 2.22, 9.79], [1.92, 3.33, 12.75], [0.0, 2.22, 14.19], [1.92, 1.11, 15.63], [0.0, 2.22, 18.55], [1.92, 1.11, 19.99], [1.92, 3.33, 21.42], [1.9, 1.12, 24.37], [0.0, 0.0, 25.85], [0.0, 2.21, 27.25], [-0.0, 4.43, 6.91], [-0.0, 6.65, 8.36], [-1.92, 5.54, 9.79], [0.0, 6.65, 12.75], [-1.92, 5.54, 14.19], [0.0, 4.43, 15.63], [-1.92, 5.54, 18.55], [0.0, 4.43, 19.99], [0.0, 6.65, 21.42], [0.0, 4.41, 24.37], [-1.91, 3.32, 25.85], [-1.88, 5.56, 27.25], [5.76, 1.11, 6.91], [5.76, 3.32, 8.36], [3.84, 2.22, 9.79], [5.76, 3.33, 12.75], [3.84, 2.22, 14.19], [5.76, 1.11, 15.63], [3.84, 2.22, 18.55], [5.76, 1.11, 19.99], [5.76, 3.33, 21.42], [5.78, 1.12, 24.37], [0.0, 6.65, 25.72], [3.84, 2.17, 27.25], [3.84, 4.43, 6.91], [3.84, 6.65, 8.36], [1.92, 5.54, 9.79], [3.84, 6.65, 12.75], [1.92, 5.54, 14.19], [3.84, 4.43, 15.63], [1.92, 5.54, 18.55], [3.84, 4.43, 19.99], [3.84, 6.65, 21.42], [3.84, 4.43, 24.43], [1.92, 3.32, 25.85], [1.89, 5.56, 27.25], [3.86, 4.44, 50.44], [0.06, 4.35, 50.66], [5.83, 1.19, 50.65], [1.84, 1.11, 50.66], [0.02, 2.22, 49.26], [-0.03, 0.12, 47.75], [1.85, 3.23, 47.75], [-1.77, 3.3, 47.75], [3.86, 0.0, 47.76], [0.02, 2.21, 44.74], [3.92, 2.12, 44.77], [-1.85, 5.64, 44.77], [1.83, 5.53, 44.77], [3.86, -0.0, 43.33], [-0.04, 4.53, 41.9], [5.73, 1.01, 41.9], [2.05, 1.12, 41.9], [3.86, 4.43, 41.92], [3.86, -0.0, 38.92], [-3.76, 6.55, 38.94], [1.99, 3.42, 38.94], [5.67, 3.32, 38.94], [3.86, 4.43, 37.5], [3.8, 2.31, 36.07], [-1.95, 5.44, 36.07], [2.05, 5.55, 36.07], [0.02, 2.21, 36.09], [3.84, 4.43, 33.07], [0.02, 4.3, 33.11], [5.88, 1.18, 33.11], [1.81, 1.16, 33.11], [0.01, 2.21, 31.62], [-0.01, 0.07, 30.22], [1.87, 3.28, 30.22], [-1.85, 3.29, 30.22], [0.01, 6.64, 30.39]], "largest_force_eV_per_A": 0.057}, "run_times": ["structure search with the learned potential PET-MAD and D3 (84 atoms): 136 s on 16 vCPUs (AMD EPYC).", "r²SCAN+rVV10 potentials and edges of a bulk crystal in our DFT code, 2 runs (3 to 9 atoms): 5 to 7 s each on 16 vCPUs (AMD EPYC).", "HSE06 band edges of a bulk crystal in our DFT code, 2 runs (3 to 9 atoms): 5 to 10 s each on 16 vCPUs (AMD EPYC).", "r²SCAN+rVV10 relaxation of a slab in our DFT code, 3 runs (36 to 84 atoms): 34 to 202 s each on 16 vCPUs (AMD EPYC).", "r²SCAN+rVV10 single point of a slab in our DFT code, 3 runs (36 to 84 atoms): 21 to 94 s each on 16 vCPUs (AMD EPYC)."]}